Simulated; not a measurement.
{"formula": "Fr2NaHgF6", "space_group": "Fm-3m", "property": "plasma frequency and Fermi velocity", "method": {"name": "r²SCAN", "program": "The DFT code and BoltzTraP2 26.3.1", "known_error": "In our tests on 28 metals, its plasma frequencies missed the measured ones by 13% in the median and were mostly too high, most of all in the magnets Fe and FeSn, at 1.7 and 2.6 times the measured."}, "notes": ["BoltzTraP2 interpolated the bands from 120 irreducible k-points. The sums over the Fermi surface are at 300 K, without spin–orbit coupling. The plasma frequency is Drude's, unscreened. All electrons are taken to have one mean free path λ, which isn't calculated. Correlations that make electrons heavier are left out.", "These are the figures of the magnetic order that is given, and can change much with that order.", "The remaining notes are on the crystal's structure and ground state.", "Nearly all the compounds of Fr from which the hull is built are copies of like elements' compounds, so a missing competing phase is likelier than usual.", "Without a U, r²SCAN can turn an insulating oxide or halide with moments into a metal.", "r²SCAN can give a metal moments that are too large, or that the real one lacks, and can choose the wrong order."], "caution": "The crystal's structure or ground state is in some doubt; see the notes after the results.", "structure": {"cell": {"a": 9.083}, "sites": [["Fr", "8c", 0.25, 0.25, 0.25], ["Na", "4a", 0, 0, 0], ["Hg", "4b", 0.5, 0.5, 0.5], ["F", "24e", 0.2578, 0, 0]], "relaxed_in": "r²SCAN", "starting_structure": "a guess, made by putting other elements into another crystal's structure, with its cell estimated from like compounds, by learned potentials and a fit to DFT's volumes"}, "values": {"plasma_frequency_eV": 0.68, "rms_fermi_velocity_1e5_m_per_s": 0.65, "resistivity_times_mean_free_path_1e-16_ohm_m2": 79.3, "spin_polarisation_of_current_percent": -100}, "ground_state": {"method": "r²SCAN", "program": "dft", "energy_above_hull_meV_per_atom": 0, "magnetic_order": "ferromagnetic"}, "notes_on_the_results": {"notes": ["The mean plasma frequency is 0.00 eV for the majority spin and 0.68 eV for the minority spin, which add in squares. In these sums the two spins have 0.00 and 0.78 states per eV and atom. With one relaxation time, the current's spin polarisation is 100%, in favour of the minority spin.", "The remaining notes are on the crystal's structure and ground state.", "The Hg ions lie on a symmetry axis and, by a rough count from the net moment, may have their d level partly filled. Uniform strains that split it led to no clearly lower state, but no run started from a Jahn–Teller distortion that alternates from ion to ion. So r²SCAN could have missed a gap that needs such a distortion, or an order of the orbitals or charges."]}, "run_times": {"this_property": ["r²SCAN single point with band energies (10 atoms, 8×8×8 k-mesh, bands at 22 k-points, spin-polarised): 51 s on 4 vCPUs (Intel Xeon).", "r²SCAN single point with band energies, 4 runs (10 atoms, 8×8×8 k-mesh, spin-polarised): from 16 s (bands at 120 k-points) to 35 s (bands at 320 k-points) on 16 vCPUs (Intel Xeon), summing to 1.7 min.", "BoltzTraP2, band interpolation and Boltzmann transport, 3 runs (10 atoms, 2 bands): from 2 s (22 irreducible k-points) to 3 s (120 irreducible k-points) on 4 vCPUs (Intel Xeon), summing to 7 s.", "Together these used 31 vCPU-minutes."]}}